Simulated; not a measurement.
{"material": "Pm-3m LaMg(110) on P2₁3 RuSi(110)", "family": "metals on semiconductors and insulators", "design": {"substrate": "RuSi", "film": "LaMg", "fit": 1}, "method": "One abrupt interface between two stoichiometric slabs in vacuum, at 0 K, with the film strained to the substrate. Indices are on the axes of each space group's standard setting. Each crystal was relaxed beforehand in r²SCAN+rVV10 in VASP. The learned potential PET-MAD ranked its faces and endings, and with D3 chose the arrangement, and but for magnetic metals and some other magnets set the film's thinning and inner displacements and each slab's far face, which DFT holds as they are. r²SCAN+rVV10 in our DFT code (PAW, 480 eV, dipole correction) relaxed up to 6 Å on each side of the interface, and the same atoms of each slab alone, for up to three pairs of endings. The values are those of the pair with the highest work of separation less the cost of its two cuts, which is the potential's less what the bare slabs gain in DFT. Band edges are those of the unstrained bulk crystals in HSE06, plus any spin–orbit shift from r²SCAN in VASP, lined up by the atoms' potentials in each slab's middle, and followed to the interface along any field there.", "check_against_measurements": {"summary": "The barriers were compared with published measurements on 249 pairs, whatever face was measured and with a pair's two barriers related by its measured gap, and were 0.45 eV off for electrons and 0.53 for holes (root mean square), with the largest misses on wide gaps. Their differences between two substrates under one metal beat predicting none, though for electrons only narrowly without the gaps of over 5 eV, but those between two metals on one substrate didn't: they were 0.44 eV off against 0.38, though 70% of those measured at 0.2 eV or more had the right sign. The works were compared with those of 62 pairs, mostly from liquid drops on ceramics or glass and then raised by 28% (the median by which the solid metals' calculated surface energies exceed their liquids' measured surface tensions), and were 0.76 J/m² too high on average, most of all on nitrides, SiC and diamond, and their differences were worse than predicting none (1.04 against 0.54 J/m²). The dipole is unchecked. Where two metals' barriers were calculated to differ by 0.65 eV or more, the measured difference was typically a third of that, so a ranking of metals is the calculation's, and may not hold in real contacts. The 25 electron barriers that were calculated at 0.6 eV or less, with 1.5 eV or more for holes, were 0.5 eV too low on average. About a fifth of the library was added after this comparison: most of its magnets, ordered alloys and semimetals, every crystal of over 24 atoms, and those with Pr, Nd or a noble gas. Eleven electron barriers with those metals, seven of them Cr's, were then 0.77 eV off, or 0.43 without Cr on BN, which was 2.2 eV too low. Three more were stopped unfinished.", "properties": {"electron barrier": {"bar": "missed, with an error in a change of substrate of 0.63 eV, against a bar of 0.40 and 1.31 for predicting no change", "least_change_taken_as_resolved": "0.65 eV"}, "hole barrier": {"bar": "missed, with an error in a change of substrate of 0.80 eV, against a bar of 0.40 and 1.71 for predicting no change", "least_change_taken_as_resolved": "0.8 eV"}}, "failed": {"a barrier's change between two metals on one substrate": "an error of 0.44 eV, against a bar of 0.40 and 0.38 for predicting no change", "work of separation": "an error in a change of 1.04 J/m², against a bar of 0.45 and 0.54 for predicting no change"}}, "known_limit": "Against measurements of liquid metals on crystals with a gap, this method's works of separation did worse than predicting no change. They are those of ideal, clean faces, and can be many times the measured ones, above all on diamond, SiC and nitrides.", "warnings": ["Nothing tests how far the two crystals would react in time, or whether this interface could be grown. Other faces, endings or oxygen contents can give very different values."], "caution": "Some of these results are doubtful; see the notes after them.", "substrate": {"formula": "RuSi", "space_group": "P2_13", "lattice_lengths_A": [4.701, 4.701, 4.701], "face": "(110)", "cells_in_the_ending": 1, "outer_planes_before_relaxing": "Si, RuSi at 0.6 Å, Ru₂ at 1.4 Å, RuSi at 2.2 Å", "on_the_relaxed_bare_face": "each element's outermost atom lies at a depth of 0.0 Å for Si and 0.5 Å for Ru", "hse06_gap_eV": 0.7, "r2scan_rvv10_gap_without_spin_orbit_coupling_eV": 0.3, "spin_orbit_coupling_included": true, "bare_ionisation_energy_eV": 5.49, "bare_electron_affinity_eV": 4.8}, "film": {"formula": "LaMg", "space_group": "Pm-3m", "lattice_lengths_A": [3.963, 3.963, 3.963], "face": "(110)", "cells_in_the_ending": 1, "outer_planes_before_relaxing": "LaMg, LaMg at 2.8 Å", "on_the_relaxed_bare_face": "each element's outermost atom lies at a depth of 0.0 Å for La and 0.2 Å for Mg", "note": "The lattice lengths are the unstrained crystal's, and the bare levels the strained film's.", "bare_work_function_eV": 3.28}, "fit": "3 cells of LaMg(110) on 2 of RuSi(110), with [1-11] along [1-10], in 62.5 Å² and 142 atoms; the film is strained by −3.1% and −3.1% in the plane and +2.0% along its normal", "values": {"electron_barrier_eV": 0.45, "hole_barrier_eV": 0.25, "work_of_separation_J_per_m2": 3.28, "shortest_distance_across_A": 2.7, "interface_dipole_eV": -1.96}, "standard_errors": {"electron_barrier_eV": 0.2, "hole_barrier_eV": 0.2, "interface_dipole_eV": 0.2}, "definitions": {"electron_barrier_eV": "The substrate's conduction edge less the Fermi level.", "hole_barrier_eV": "The Fermi level less the substrate's valence edge.", "work_of_separation_J_per_m2": "The energy to part the interface into two relaxed slabs, with the film still strained.", "shortest_distance_across_A": "The shortest distance between an atom of the substrate and one of the film.", "interface_dipole_eV": "How far joining raises the film's levels against the substrate's, from where a common vacuum level puts them.", "standard_errors": "Rough allowances for tied endings, a field in a slab, charge in r²SCAN's bands or a semimetal's gap on the k-mesh. They aren't statistical, and leave out the method's own error."}, "search": ["the learned potential PET-MAD, with D3's dispersion, relaxed 32 placings, and has a work of separation of 3.28 J/m² for this one", "RuSi ends, before relaxing and in one cell of its face, in Si, RuSi at 0.6 Å, Ru₂ at 1.4 Å, RuSi at 2.2 Å", "LaMg ends, before relaxing and in one cell of its face, in LaMg, LaMg at 2.8 Å"], "other_endings": [], "bonding": "shortest distance across 2.70 Å (Mg–Si, the film's atom first); contacts within 1.17 times their covalent radii and 0.7 Å of both atoms' shortest: Mg–Si 6.4 per nm² at 2.70–2.89 Å, Mg–Ru 3.2 per nm² at 2.75–2.80 Å, La–Ru 9.6 per nm² at 2.78–3.65 Å, La–Si 16.0 per nm² at 2.97–3.41 Å", "structure": {"cell_A": [[0.0, 6.648, 0.0], [-9.402, 0.0, 0.0], [0.0, 0.0, 50.4]], "symbols": "Si Ru Si Ru Ru Ru Si Si Si Ru Si Ru Ru Ru Si Si Si Ru Si Ru Ru Ru Si Si Si Ru Si Ru Ru Ru Si Si Si Ru Si Ru Ru Ru Si Si Si Ru Si Ru Ru Ru Si Si Si Ru Si Ru Ru Ru Si Si Si Ru Si Ru Ru Ru Si Si Si Ru Si Ru Ru Ru Si Si Si Ru Si Ru Ru Ru Si Si Si Ru Si Ru Ru Ru Si Si Si Ru Si Ru Ru Ru Si Si Si Ru Si Ru Ru Ru Si Si Si Ru Si Ru Ru Ru Si Si La Mg La Mg La Mg La Mg La Mg La Mg La Mg La Mg La Mg La Mg La Mg La Mg La Mg La Mg La Mg", "substrate_atoms": 112, "positions_from_the_learned_potential_A": [[-1.86, 3.23, 7.39], [-4.18, 2.63, 7.91], [-2.81, 0.64, 8.06], [-0.48, 0.1, 8.65], [-2.8, 5.0, 8.78], [-1.78, 2.42, 9.6], [-0.39, 4.45, 9.32], [-4.26, 1.73, 10.12], [-1.91, 6.61, 10.57], [-4.16, 5.86, 11.17], [-2.75, 3.95, 11.16], [-0.56, 3.34, 11.98], [-2.9, 1.66, 12.05], [-1.79, 5.78, 12.83], [-0.41, 1.08, 12.83], [-4.29, 4.99, 13.41], [-1.94, 3.32, 13.9], [-4.14, 2.53, 14.49], [-2.76, 0.58, 14.49], [-0.56, 0.0, 15.29], [-2.92, 4.99, 15.35], [-1.79, 2.46, 16.15], [-0.41, 4.4, 16.15], [-4.29, 1.66, 16.73], [-1.94, 0.0, 17.23], [-4.14, 5.85, 17.81], [-2.76, 3.91, 17.81], [-0.56, 3.32, 18.61], [-2.92, 1.66, 18.68], [-1.79, 5.78, 19.47], [-0.41, 1.08, 19.47], [-4.29, 4.99, 20.06], [-1.94, 3.32, 20.55], [-4.14, 2.53, 21.14], [-2.76, 0.58, 21.14], [-0.56, 0.0, 21.94], [-2.92, 4.99, 22.0], [-1.79, 2.46, 22.8], [-0.41, 4.4, 22.8], [-4.29, 1.66, 23.38], [-1.94, 0.0, 23.88], [-4.14, 5.85, 24.46], [-2.76, 3.91, 24.46], [-0.55, 3.31, 25.24], [-2.91, 1.65, 25.31], [-1.82, 5.77, 26.12], [-0.42, 1.03, 26.1], [-4.27, 5.02, 26.73], [-1.95, 3.26, 27.14], [-4.17, 2.49, 27.71], [-2.78, 0.48, 27.93], [-0.49, 6.62, 28.55], [-2.87, 4.85, 28.66], [-1.86, 2.36, 29.42], [-0.46, 4.34, 29.27], [-4.22, 1.65, 29.89], [-6.56, 3.23, 7.39], [-8.88, 2.63, 7.91], [-7.51, 0.64, 8.06], [-5.18, 0.1, 8.65], [-7.5, 5.0, 8.78], [-6.48, 2.42, 9.6], [-5.09, 4.45, 9.32], [-8.96, 1.73, 10.12], [-6.61, 6.61, 10.57], [-8.86, 5.86, 11.17], [-7.45, 3.95, 11.16], [-5.26, 3.34, 11.98], [-7.6, 1.66, 12.05], [-6.49, 5.78, 12.83], [-5.11, 1.08, 12.83], [-8.99, 4.99, 13.41], [-6.64, 3.32, 13.9], [-8.84, 2.53, 14.49], [-7.46, 0.58, 14.49], [-5.27, 0.0, 15.29], [-7.62, 4.99, 15.35], [-6.49, 2.46, 16.15], [-5.11, 4.4, 16.15], [-8.99, 1.66, 16.73], [-6.64, 0.0, 17.23], [-8.84, 5.85, 17.81], [-7.46, 3.91, 17.81], [-5.27, 3.32, 18.61], [-7.62, 1.66, 18.68], [-6.49, 5.78, 19.47], [-5.11, 1.08, 19.47], [-8.99, 4.99, 20.06], [-6.64, 3.32, 20.55], [-8.84, 2.53, 21.14], [-7.46, 0.58, 21.14], [-5.27, 0.0, 21.94], [-7.62, 4.99, 22.0], [-6.49, 2.46, 22.8], [-5.11, 4.4, 22.8], [-8.99, 1.66, 23.38], [-6.64, 0.0, 23.88], [-8.84, 5.85, 24.46], [-7.46, 3.91, 24.46], [-5.26, 3.33, 25.24], [-7.6, 1.65, 25.32], [-6.48, 5.8, 26.13], [-5.11, 1.04, 26.08], [-9.01, 5.0, 26.67], [-6.61, 3.14, 27.17], [-8.85, 2.48, 27.75], [-7.43, 0.52, 27.95], [-5.22, 6.56, 28.67], [-7.59, 4.82, 28.53], [-6.54, 2.34, 29.56], [-5.22, 4.28, 29.14], [-8.96, 1.7, 29.97], [-1.66, 1.23, 43.01], [-1.66, 4.56, 42.96], [-0.09, 3.45, 40.23], [-3.22, 2.34, 40.26], [-1.66, 1.23, 37.4], [-1.66, 4.55, 37.4], [-9.33, 4.02, 34.75], [-2.76, 2.19, 34.35], [-1.94, 6.63, 31.16], [-1.03, 3.32, 31.84], [-4.8, 3.45, 43.01], [-4.8, 0.13, 42.96], [-3.23, 5.67, 40.23], [-6.36, 4.56, 40.26], [-4.8, 3.44, 37.4], [-4.8, 0.12, 37.4], [-2.9, 5.52, 34.56], [-6.25, 5.16, 34.37], [-4.26, 3.83, 31.87], [-4.98, 0.61, 32.18], [-7.93, 5.66, 43.01], [-7.93, 2.34, 42.96], [-6.36, 1.23, 40.23], [-0.09, 0.13, 40.26], [-7.93, 5.66, 37.4], [-7.93, 2.34, 37.4], [-6.04, 1.79, 34.92], [-9.19, 0.68, 34.23], [-7.6, 5.86, 31.07], [-7.48, 2.53, 32.12]], "relaxed_positions_A": [[-1.86, 3.23, 7.39], [-4.18, 2.63, 7.91], [-2.81, 0.64, 8.06], [-0.48, 0.1, 8.65], [-2.8, 5.0, 8.78], [-1.78, 2.42, 9.6], [-0.39, 4.45, 9.32], [-4.26, 1.73, 10.12], [-1.91, 6.61, 10.57], [-4.16, 5.86, 11.17], [-2.75, 3.95, 11.16], [-0.56, 3.34, 11.98], [-2.9, 1.66, 12.05], [-1.79, 5.78, 12.83], [-0.41, 1.08, 12.83], [-4.29, 4.99, 13.41], [-1.94, 3.32, 13.9], [-4.14, 2.53, 14.49], [-2.76, 0.58, 14.49], [-0.56, 0.0, 15.29], [-2.92, 4.99, 15.35], [-1.79, 2.46, 16.15], [-0.41, 4.4, 16.15], [-4.29, 1.66, 16.73], [-1.94, 0.0, 17.23], [-4.14, 5.85, 17.81], [-2.76, 3.91, 17.81], [-0.56, 3.32, 18.61], [-2.92, 1.66, 18.68], [-1.79, 5.78, 19.47], [-0.41, 1.08, 19.47], [-4.29, 4.99, 20.06], [-1.94, 3.32, 20.55], [-4.14, 2.53, 21.14], [-2.76, 0.58, 21.14], [-0.56, 0.0, 21.94], [-2.92, 4.99, 22.0], [-1.79, 2.46, 22.8], [-0.41, 4.4, 22.8], [-4.29, 1.66, 23.38], [-1.94, 0.0, 23.88], [-4.14, 5.85, 24.46], [-2.76, 3.91, 24.46], [-0.56, 3.32, 25.24], [-2.91, 1.65, 25.31], [-1.81, 5.77, 26.12], [-0.42, 1.04, 26.1], [-4.27, 5.0, 26.73], [-1.94, 3.27, 27.17], [-4.16, 2.47, 27.73], [-2.77, 0.49, 27.94], [-0.49, 6.6, 28.58], [-2.88, 4.85, 28.66], [-1.83, 2.36, 29.45], [-0.44, 4.33, 29.34], [-4.24, 1.63, 29.94], [-6.56, 3.23, 7.39], [-8.88, 2.63, 7.91], [-7.51, 0.64, 8.06], [-5.18, 0.1, 8.65], [-7.5, 5.0, 8.78], [-6.48, 2.42, 9.6], [-5.09, 4.45, 9.32], [-8.96, 1.73, 10.12], [-6.61, 6.61, 10.57], [-8.86, 5.86, 11.17], [-7.45, 3.95, 11.16], [-5.26, 3.34, 11.98], [-7.6, 1.66, 12.05], [-6.49, 5.78, 12.83], [-5.11, 1.08, 12.83], [-8.99, 4.99, 13.41], [-6.64, 3.32, 13.9], [-8.84, 2.53, 14.49], [-7.46, 0.58, 14.49], [-5.27, 0.0, 15.29], [-7.62, 4.99, 15.35], [-6.49, 2.46, 16.15], [-5.11, 4.4, 16.15], [-8.99, 1.66, 16.73], [-6.64, 0.0, 17.23], [-8.84, 5.85, 17.81], [-7.46, 3.91, 17.81], [-5.27, 3.32, 18.61], [-7.62, 1.66, 18.68], [-6.49, 5.78, 19.47], [-5.11, 1.08, 19.47], [-8.99, 4.99, 20.06], [-6.64, 3.32, 20.55], [-8.84, 2.53, 21.14], [-7.46, 0.58, 21.14], [-5.27, 0.0, 21.94], [-7.62, 4.99, 22.0], [-6.49, 2.46, 22.8], [-5.11, 4.4, 22.8], [-8.99, 1.66, 23.38], [-6.64, 0.0, 23.88], [-8.84, 5.85, 24.46], [-7.46, 3.91, 24.46], [-5.26, 3.32, 25.24], [-7.61, 1.65, 25.31], [-6.49, 5.78, 26.11], [-5.11, 1.03, 26.1], [-9.01, 4.99, 26.69], [-6.62, 3.18, 27.17], [-8.86, 2.47, 27.74], [-7.45, 0.51, 27.92], [-5.24, 6.57, 28.64], [-7.61, 4.82, 28.54], [-6.52, 2.37, 29.5], [-5.2, 4.31, 29.19], [-8.94, 1.71, 29.98], [-1.26, 1.7, 43.3], [-1.26, 5.03, 43.25], [0.31, 3.92, 40.52], [-2.82, 2.82, 40.55], [-1.26, 1.7, 37.69], [-1.26, 5.03, 37.69], [-9.11, 4.01, 34.93], [-2.68, 2.54, 34.63], [-1.88, 6.55, 31.14], [-0.89, 3.19, 31.96], [-4.4, 3.92, 43.3], [-4.4, 0.6, 43.25], [-2.83, 6.14, 40.52], [-5.96, 5.03, 40.55], [-4.4, 3.92, 37.69], [-4.4, 0.59, 37.69], [-2.79, 5.95, 34.88], [-6.07, 5.22, 34.53], [-4.15, 3.84, 31.93], [-4.81, 0.68, 32.4], [-7.53, 6.14, 43.3], [-7.53, 2.82, 43.25], [-5.96, 1.71, 40.52], [0.31, 0.6, 40.55], [-7.53, 6.14, 37.69], [-7.53, 2.81, 37.69], [-5.95, 1.87, 35.05], [-9.08, 0.71, 34.34], [-7.47, 5.91, 31.09], [-7.34, 2.57, 32.12]], "largest_force_eV_per_A": 0.037}, "notes_on_the_results": {"warnings": ["Alone, the slab of RuSi has states deep in its gap, as a face that isn't fully reconstructed does. Its bare levels, the dipole and the work may therefore be far from a real surface's, and so may the line-up where the crystals hardly bond.", "The Fermi level has reached r²SCAN's own valence band, whose carriers hold it back, so the barriers are less sure. The edges are read just behind the relaxed atoms.", "The joined cell has rearranged, moving an atom of La in LaMg by 2.1 Å, and another search could end elsewhere."]}, "run_times": ["structure search with the learned potential PET-MAD and D3 (142 atoms): 195 s on 16 vCPUs (AMD EPYC).", "r²SCAN+rVV10 potentials and edges of a bulk crystal in our DFT code (8 atoms): 6 s on 16 vCPUs (AMD EPYC).", "HSE06 band edges of a bulk crystal in our DFT code (8 atoms): 9 s on 16 vCPUs (AMD EPYC).", "r²SCAN+rVV10 relaxation of a slab in our DFT code, 3 runs (30 to 142 atoms): 38 to 682 s each on 16 vCPUs (Intel Xeon).", "r²SCAN+rVV10 single point of a slab in our DFT code (142 atoms): 421 s on 60 vCPUs (Intel Xeon).", "r²SCAN+rVV10 single point of a slab in our DFT code, 2 runs (30 to 112 atoms): 30 to 151 s each on 16 vCPUs (AMD EPYC)."]}